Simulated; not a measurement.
{"material": "Cmc2₁ Al₄CO₄(110) on F-43m BN(111)B", "family": "junctions of semiconductors and insulators", "design": {"substrate": "BN F-43m", "film": "Al4CO4", "fit": 1}, "method": "One abrupt interface between two stoichiometric slabs in vacuum, at 0 K, with the film strained to the substrate. Indices are on the axes of each space group's standard setting. Each crystal was relaxed beforehand in r²SCAN+rVV10 in VASP. The learned potential PET-MAD ranked its faces and endings, and with D3 chose the arrangement, and but for magnetic metals and some other magnets set the film's thinning and inner displacements and each slab's far face, which DFT holds as they are. r²SCAN+rVV10 in our DFT code (PAW, 480 eV, dipole correction) relaxed up to 6 Å on each side of the interface, and the same atoms of each slab alone, for up to three pairs of endings. The values are those of the pair with the highest work of separation less the cost of its two cuts, which is the potential's less what the bare slabs gain in DFT. Band edges are those of the unstrained bulk crystals in HSE06, plus any spin–orbit shift from r²SCAN in VASP, lined up by the atoms' potentials in each slab's middle, and followed to the interface along any field there.", "check_against_measurements": {"summary": "The valence offsets were compared with published measurements on 103 pairs, whatever face was measured, and the conduction offsets on 40, many of them derived from measured gaps. They were 0.91 and 0.93 eV off (root mean square). Half of the valence offsets were within 0.38 eV, but 19 missed by over 1 eV, and the worst by 3.9 eV. Sorted afterwards, those with a face that is said to be made neutral by a partly filled plane, or with a warning of a field, did no better than predicting no change, and those with a gap of over 6 eV were about 1.2 eV off. The work and the dipole are unchecked. About a fifth of the library was added after this comparison: most of its magnets, ordered alloys and semimetals, every crystal of over 24 atoms, and those with Pr, Nd or a noble gas.", "properties": {"valence offset": {"bar": "missed, with a mean error in a change of 0.92 eV, against a bar of 0.35 and 1.76 for predicting no change", "least_change_taken_as_resolved": "0.95 eV"}, "conduction offset": {"bar": "missed, with a mean error in a change of 0.70 eV, against a bar of 0.35 and 1.42 for predicting no change", "least_change_taken_as_resolved": "0.95 eV"}}}, "known_limit": "Our DFT code often warns that a k-mesh, which is shifted off Γ, lacks the crystal's symmetry. For 107 bulk crystals with that warning, the HSE06 gaps were within 0.1 eV of VASP's. Its effect on the slabs is untested.", "warnings": ["Nothing tests how far the two crystals would react in time, or whether this interface could be grown. Other faces, endings or oxygen contents can give very different values."], "caution": "Some of these results are doubtful; see the notes after them.", "substrate": {"formula": "BN", "space_group": "F-43m", "lattice_lengths_A": [3.611, 3.611, 3.611], "face": "(111)B", "cells_in_the_ending": 4, "outer_planes_before_relaxing": "B, N₄ at 1.6 Å, B₄ at 2.1 Å", "on_the_relaxed_bare_face": "each element's outermost atom lies at a depth of 0.0 Å for B and 0.5 Å for N", "hse06_gap_eV": 5.79, "r2scan_rvv10_gap_without_spin_orbit_coupling_eV": 4.96, "spin_orbit_coupling_included": false, "bare_ionisation_energy_eV": 6.77, "bare_electron_affinity_eV": 0.97}, "film": {"formula": "Al4CO4", "space_group": "Cmc2_1", "lattice_lengths_A": [5.732, 8.5, 9.073], "face": "(110)", "cells_in_the_ending": 1, "outer_planes_before_relaxing": "O, Al₂ at 0.7 Å, O at 1.2 Å, CO₂ at 1.8 Å", "on_the_relaxed_bare_face": "each element's outermost atom lies at a depth of 0.0 Å for O, 0.8 Å for Al and 1.8 Å for C", "note": "The lattice lengths are the unstrained crystal's, and the bare levels the strained film's.", "hse06_gap_eV": 5.21, "r2scan_rvv10_gap_without_spin_orbit_coupling_eV": 4.27, "spin_orbit_coupling_included": false, "bare_ionisation_energy_eV": 7.32, "bare_electron_affinity_eV": 2.11}, "fit": "1 cell of Al₄CO₄(110) on 8 of BN(111)B, with [1-10] along [10-1], in 45.2 Å² and 216 atoms; the film is strained by −0.4% and −2.5% in the plane and +1.2% along its normal", "values": {"valence_offset_eV": -2.09, "conduction_offset_eV": -2.67, "work_of_separation_J_per_m2": 2.81, "shortest_distance_across_A": 1.39, "interface_dipole_eV": -1.54, "alignment": "staggered (type II), with the lower conduction edge in Al₄CO₄ and the higher valence edge in BN"}, "standard_errors": {}, "definitions": {"valence_offset_eV": "The film's valence edge less the substrate's.", "conduction_offset_eV": "The film's conduction edge less the substrate's.", "work_of_separation_J_per_m2": "The energy to part the interface into two relaxed slabs, with the film still strained.", "shortest_distance_across_A": "The shortest distance between an atom of the substrate and one of the film.", "interface_dipole_eV": "How far joining raises the film's levels against the substrate's, from where a common vacuum level puts them."}, "search": ["the learned potential PET-MAD, with D3's dispersion, relaxed 32 placings of 2 pairs of endings, and has a work of separation of 2.92 J/m² for this one", "BN(111)B is made neutral by a partly filled outer plane, and ends, before relaxing and in 4 cells of its face, in B, N₄ at 1.6 Å, B₄ at 2.1 Å", "Al₄CO₄ ends, before relaxing and in one cell of its face, in O, Al₂ at 0.7 Å, O at 1.2 Å, CO₂ at 1.8 Å"], "other_endings": ["in the same DFT with BN ending in N₃, B₄ at 0.5 Å, N₄ at 2.1 Å, B₄ at 2.6 Å, which ranks 0.82 J/m² behind: valence offset −0.19 eV, conduction offset −0.77 eV, dipole −1.93 eV and work of separation 2.44 J/m², with a bare ionisation energy of 9.06 eV for BN and O–B nearest across (its joined cell's furthest atom, of O, moved 2.49 Å; less sure, for a field in a slab, states deep in a bare slab's gap, a rearranged joined cell and the start of a reaction or of mixing)"], "bonding": "shortest distance across 1.39 Å (O–B, the film's atom first); contacts within 1.17 times their covalent radii and 0.7 Å of both atoms' shortest: O–B 4.4 per nm² at 1.39–1.44 Å, C–B 2.2 per nm² at 1.54 Å, Al–N 8.9 per nm² at 1.87–2.03 Å, Al–B 2.2 per nm² at 2.04 Å", "structure": {"cell_A": [[5.106, 0.0, 0.0], [0.0, 8.844, 0.0], [0.0, 0.0, 51.2]], "symbols": "B B B N N N N B B B B N N N N B B B B N N N N B B B B N N N N B B B B N N N N B B B B N N N N B B B B N N N N B B B B N N N N B B B B N N N N B B B B N N N N B B B B N N N N B B B B N N N N B B B B N N N N B B B B N N N N B B B B N N N N B B B B N N N N B B B B N N N N B B B B N N N N B O Al Al O C O O Al Al Al Al O O C O Al Al O O Al Al O C O O Al Al Al Al O O C O Al Al O O Al Al O C O O Al Al Al Al O O C O Al Al O O Al Al O C O O Al Al Al Al O O C O Al Al O", "substrate_atoms": 144, "positions_from_the_learned_potential_A": [[3.88, 2.18, 6.7], [0.0, 0.06, 6.7], [1.22, 2.18, 6.69], [1.23, 0.76, 6.88], [5.11, 2.9, 6.88], [3.88, 0.76, 6.88], [2.55, 2.95, 6.83], [0.0, 2.96, 8.45], [1.29, 0.73, 8.45], [2.55, 2.95, 8.54], [3.82, 0.73, 8.45], [2.55, 1.47, 8.98], [1.28, 3.69, 8.98], [5.11, 1.47, 9.01], [3.83, 3.69, 8.98], [1.28, 3.68, 10.56], [2.55, 1.47, 10.56], [3.83, 3.68, 10.56], [0.0, 1.47, 10.56], [3.83, 2.21, 11.08], [0.0, 0.0, 11.08], [1.28, 2.21, 11.08], [2.55, -0.0, 11.08], [0.0, 0.0, 12.64], [3.83, 2.21, 12.64], [2.55, -0.0, 12.64], [1.28, 2.21, 12.64], [0.0, 2.95, 13.16], [1.28, 0.74, 13.16], [2.55, 2.95, 13.16], [3.83, 0.74, 13.16], [1.28, 0.74, 14.72], [0.0, 2.95, 14.72], [3.83, 0.74, 14.72], [2.55, 2.95, 14.72], [1.28, 3.68, 15.25], [2.55, 1.47, 15.25], [3.83, 3.68, 15.25], [0.0, 1.47, 15.25], [2.55, 1.47, 16.81], [1.28, 3.68, 16.81], [0.0, 1.47, 16.81], [3.83, 3.68, 16.81], [0.0, 0.0, 17.33], [3.83, 2.21, 17.33], [2.55, -0.0, 17.33], [1.28, 2.21, 17.33], [3.83, 2.21, 18.89], [2.55, 4.42, 18.89], [1.28, 2.21, 18.89], [5.11, 4.42, 18.89], [1.28, 0.74, 19.41], [0.0, 2.95, 19.41], [3.83, 0.74, 19.41], [2.55, 2.95, 19.41], [0.01, 2.94, 20.98], [1.28, 0.75, 20.96], [2.54, 2.95, 20.98], [3.83, 0.73, 21.0], [2.54, 1.48, 21.52], [1.28, 3.69, 21.55], [0.0, 1.47, 21.52], [3.83, 3.68, 21.44], [1.28, 3.72, 23.21], [2.55, 1.45, 23.1], [3.82, 3.68, 22.95], [5.09, 1.44, 23.1], [3.81, 2.23, 23.55], [2.63, 4.47, 23.57], [1.23, 2.19, 23.69], [5.04, 4.47, 23.55], [1.15, 2.07, 25.21], [1.33, 6.6, 6.7], [2.55, 4.48, 6.7], [3.78, 6.6, 6.69], [3.78, 5.19, 6.88], [2.55, 7.32, 6.88], [1.32, 5.19, 6.88], [0.0, 7.37, 6.83], [2.55, 7.38, 8.45], [3.84, 5.15, 8.45], [5.11, 7.37, 8.54], [1.27, 5.15, 8.45], [5.11, 5.9, 8.98], [3.83, 8.11, 8.98], [2.55, 5.9, 9.01], [1.28, 8.11, 8.98], [3.83, 8.11, 10.56], [0.0, 5.9, 10.56], [1.28, 8.11, 10.56], [2.55, 5.9, 10.56], [1.28, 6.63, 11.08], [2.55, 4.42, 11.08], [3.83, 6.63, 11.08], [0.0, 4.42, 11.08], [2.55, 4.42, 12.64], [1.28, 6.63, 12.64], [5.11, 4.42, 12.64], [3.83, 6.63, 12.64], [2.55, 7.37, 13.16], [3.83, 5.16, 13.16], [5.11, 7.37, 13.16], [1.28, 5.16, 13.16], [3.83, 5.16, 14.72], [2.55, 7.37, 14.72], [1.28, 5.16, 14.72], [5.11, 7.37, 14.72], [3.83, 8.11, 15.25], [0.0, 5.9, 15.25], [1.28, 8.11, 15.25], [2.55, 5.9, 15.25], [5.11, 5.9, 16.81], [3.83, 8.11, 16.81], [2.55, 5.9, 16.81], [1.28, 8.11, 16.81], [2.55, 4.42, 17.33], [1.28, 6.63, 17.33], [5.11, 4.42, 17.33], [3.83, 6.63, 17.33], [1.28, 6.63, 18.89], [0.0, 8.84, 18.89], [3.83, 6.63, 18.89], [2.55, 8.84, 18.89], [3.83, 5.16, 19.41], [2.55, 7.37, 19.41], [1.28, 5.16, 19.41], [5.11, 7.37, 19.41], [2.57, 7.37, 20.96], [3.84, 5.17, 20.96], [5.1, 7.37, 20.96], [1.28, 5.16, 20.98], [0.01, 5.91, 21.48], [3.83, 8.09, 21.53], [2.55, 5.91, 21.47], [1.28, 8.11, 21.42], [3.84, 8.08, 23.22], [0.04, 5.94, 23.04], [1.28, 8.1, 22.9], [2.53, 5.93, 23.04], [1.29, 6.69, 23.55], [0.04, 8.81, 23.58], [3.84, 6.51, 23.65], [2.52, 8.83, 23.56], [3.87, 5.08, 24.48], [4.67, 6.2, 44.51], [3.47, 7.07, 43.66], [0.63, 5.38, 43.48], [3.88, 8.63, 43.16], [2.21, 6.02, 42.67], [2.19, 2.99, 42.47], [4.8, 4.13, 42.62], [0.58, 2.7, 42.05], [3.1, 4.39, 42.01], [3.98, 0.1, 41.48], [1.53, 7.07, 41.2], [2.33, 8.62, 40.81], [4.91, 7.52, 40.78], [4.95, 1.62, 40.75], [3.34, 4.24, 40.21], [1.28, 0.79, 39.78], [3.89, 2.65, 39.59], [1.54, 6.24, 39.62], [2.41, 1.85, 38.99], [0.07, 7.07, 39.02], [2.7, 5.22, 38.82], [0.69, 8.64, 38.39], [4.12, 6.05, 37.83], [4.17, 3.08, 37.81], [1.65, 4.22, 37.74], [2.44, 2.63, 37.4], [5.08, 4.5, 37.16], [0.8, 0.08, 36.61], [3.45, 7.06, 36.38], [4.23, 8.64, 36.04], [1.71, 7.51, 35.96], [1.76, 1.63, 35.95], [0.08, 4.22, 35.39], [3.18, 0.8, 34.97], [0.7, 2.64, 34.77], [3.48, 6.27, 34.78], [4.33, 1.84, 34.19], [1.99, 7.06, 34.19], [4.61, 5.23, 34.0], [2.61, 8.64, 33.58], [0.93, 6.05, 33.02], [0.98, 3.08, 33.0], [3.56, 4.22, 32.93], [4.35, 2.63, 32.59], [1.89, 4.5, 32.35], [2.71, 0.08, 31.8], [0.25, 7.06, 31.57], [1.04, 8.64, 31.23], [3.63, 7.51, 31.15], [3.68, 1.63, 31.14], [1.92, 4.12, 30.61], [5.1, 0.82, 30.1], [2.6, 2.6, 29.93], [0.26, 6.25, 29.96], [1.19, 1.75, 29.21], [3.88, 7.09, 29.42], [1.38, 5.11, 29.24], [4.41, 8.66, 28.72], [2.8, 6.02, 28.35], [2.93, 3.18, 28.27], [0.41, 4.18, 28.07], [1.24, 2.6, 27.58], [3.83, 4.57, 27.6], [4.41, 0.02, 26.89], [1.96, 7.16, 27.2], [2.8, 8.36, 26.31], [0.44, 7.51, 26.43], [0.08, 1.64, 26.24], [3.95, 4.54, 25.81], [1.36, 8.2, 24.94], [3.86, 2.68, 25.37], [2.19, 2.63, 25.93]], "relaxed_positions_A": [[3.88, 2.18, 6.7], [0.0, 0.06, 6.7], [1.22, 2.18, 6.69], [1.23, 0.76, 6.88], [5.11, 2.9, 6.88], [3.88, 0.76, 6.88], [2.55, 2.95, 6.83], [0.0, 2.96, 8.45], [1.29, 0.73, 8.45], [2.55, 2.95, 8.54], [3.82, 0.73, 8.45], [2.55, 1.47, 8.98], [1.28, 3.69, 8.98], [5.11, 1.47, 9.01], [3.83, 3.69, 8.98], [1.28, 3.68, 10.56], [2.55, 1.47, 10.56], [3.83, 3.68, 10.56], [0.0, 1.47, 10.56], [3.83, 2.21, 11.08], [0.0, 0.0, 11.08], [1.28, 2.21, 11.08], [2.55, 0.0, 11.08], [0.0, 0.0, 12.64], [3.83, 2.21, 12.64], [2.55, 0.0, 12.64], [1.28, 2.21, 12.64], [0.0, 2.95, 13.16], [1.28, 0.74, 13.16], [2.55, 2.95, 13.16], [3.83, 0.74, 13.16], [1.28, 0.74, 14.72], [0.0, 2.95, 14.72], [3.83, 0.74, 14.72], [2.55, 2.95, 14.72], [1.28, 3.68, 15.25], [2.55, 1.47, 15.25], [3.83, 3.68, 15.25], [0.0, 1.47, 15.25], [2.55, 1.47, 16.81], [1.28, 3.68, 16.81], [0.0, 1.47, 16.81], [3.83, 3.68, 16.81], [0.0, 0.0, 17.33], [3.83, 2.21, 17.33], [2.55, 0.0, 17.33], [1.28, 2.21, 17.33], [3.83, 2.21, 18.89], [2.55, 4.42, 18.89], [1.28, 2.21, 18.89], [5.11, 4.42, 18.89], [1.28, 0.74, 19.41], [0.0, 2.95, 19.41], [3.83, 0.74, 19.41], [2.55, 2.95, 19.41], [0.01, 2.94, 20.99], [1.28, 0.75, 20.97], [2.54, 2.95, 20.99], [3.82, 0.72, 21.01], [2.54, 1.48, 21.52], [1.27, 3.69, 21.56], [0.0, 1.47, 21.52], [3.83, 3.68, 21.45], [1.27, 3.72, 23.21], [2.55, 1.45, 23.11], [3.82, 3.67, 22.95], [5.09, 1.44, 23.11], [3.81, 2.23, 23.56], [2.62, 4.46, 23.58], [1.24, 2.2, 23.7], [5.04, 4.46, 23.57], [1.15, 2.09, 25.22], [1.33, 6.6, 6.7], [2.55, 4.48, 6.7], [3.78, 6.6, 6.69], [3.78, 5.19, 6.88], [2.55, 7.32, 6.88], [1.32, 5.19, 6.88], [0.0, 7.37, 6.83], [2.55, 7.38, 8.45], [3.84, 5.15, 8.45], [5.11, 7.37, 8.54], [1.27, 5.15, 8.45], [5.11, 5.9, 8.98], [3.83, 8.11, 8.98], [2.55, 5.9, 9.01], [1.28, 8.11, 8.98], [3.83, 8.11, 10.56], [0.0, 5.9, 10.56], [1.28, 8.11, 10.56], [2.55, 5.9, 10.56], [1.28, 6.63, 11.08], [2.55, 4.42, 11.08], [3.83, 6.63, 11.08], [0.0, 4.42, 11.08], [2.55, 4.42, 12.64], [1.28, 6.63, 12.64], [5.11, 4.42, 12.64], [3.83, 6.63, 12.64], [2.55, 7.37, 13.16], [3.83, 5.16, 13.16], [5.11, 7.37, 13.16], [1.28, 5.16, 13.16], [3.83, 5.16, 14.72], [2.55, 7.37, 14.72], [1.28, 5.16, 14.72], [5.11, 7.37, 14.72], [3.83, 8.11, 15.25], [0.0, 5.9, 15.25], [1.28, 8.11, 15.25], [2.55, 5.9, 15.25], [5.11, 5.9, 16.81], [3.83, 8.11, 16.81], [2.55, 5.9, 16.81], [1.28, 8.11, 16.81], [2.55, 4.42, 17.33], [1.28, 6.63, 17.33], [5.11, 4.42, 17.33], [3.83, 6.63, 17.33], [1.28, 6.63, 18.89], [0.0, 8.84, 18.89], [3.83, 6.63, 18.89], [2.55, 8.84, 18.89], [3.83, 5.16, 19.41], [2.55, 7.37, 19.41], [1.28, 5.16, 19.41], [5.11, 7.37, 19.41], [2.56, 7.37, 20.97], [3.83, 5.17, 20.97], [5.09, 7.37, 20.96], [1.28, 5.16, 20.99], [0.01, 5.91, 21.48], [3.83, 8.08, 21.54], [2.55, 5.9, 21.49], [1.27, 8.11, 21.43], [3.84, 8.08, 23.21], [0.04, 5.94, 23.04], [1.28, 8.1, 22.9], [2.53, 5.93, 23.04], [1.3, 6.68, 23.56], [0.04, 8.81, 23.6], [3.84, 6.51, 23.66], [2.52, 8.83, 23.58], [3.87, 5.08, 24.48], [4.69, 6.21, 44.52], [3.49, 7.08, 43.67], [0.65, 5.39, 43.49], [3.9, 8.64, 43.18], [2.23, 6.03, 42.68], [2.21, 3.0, 42.48], [4.82, 4.14, 42.63], [0.6, 2.72, 42.06], [3.12, 4.4, 42.02], [4.0, 0.11, 41.49], [1.55, 7.08, 41.21], [2.35, 8.63, 40.83], [4.93, 7.53, 40.79], [4.97, 1.63, 40.76], [3.36, 4.25, 40.22], [1.3, 0.8, 39.79], [3.91, 2.66, 39.6], [1.56, 6.25, 39.63], [2.43, 1.86, 39.01], [0.09, 7.08, 39.03], [2.72, 5.23, 38.83], [0.71, 8.65, 38.4], [4.14, 6.06, 37.84], [4.19, 3.09, 37.83], [1.67, 4.23, 37.75], [2.46, 2.64, 37.41], [5.1, 4.51, 37.18], [0.82, 0.09, 36.62], [3.47, 7.07, 36.39], [4.25, 8.65, 36.05], [1.73, 7.52, 35.98], [1.78, 1.65, 35.96], [0.1, 4.23, 35.4], [3.2, 0.82, 34.98], [0.72, 2.66, 34.79], [3.5, 6.28, 34.79], [4.35, 1.85, 34.2], [2.01, 7.07, 34.21], [4.63, 5.24, 34.01], [2.63, 8.65, 33.59], [0.95, 6.06, 33.03], [1.0, 3.09, 33.01], [3.58, 4.23, 32.94], [4.37, 2.64, 32.6], [1.91, 4.51, 32.37], [2.73, 0.09, 31.81], [0.27, 7.07, 31.58], [1.06, 8.65, 31.24], [3.65, 7.52, 31.17], [3.7, 1.65, 31.15], [1.92, 4.13, 30.63], [5.12, 0.83, 30.11], [2.61, 2.61, 29.95], [0.29, 6.27, 29.97], [1.2, 1.76, 29.22], [3.91, 7.09, 29.44], [1.41, 5.13, 29.26], [4.45, 8.65, 28.72], [2.81, 6.05, 28.36], [2.94, 3.21, 28.29], [0.42, 4.21, 28.08], [1.25, 2.62, 27.59], [3.85, 4.6, 27.61], [4.41, 0.03, 26.88], [1.95, 7.19, 27.24], [2.78, 8.39, 26.33], [0.44, 7.52, 26.44], [0.09, 1.67, 26.25], [3.93, 4.56, 25.82], [1.35, 8.17, 24.94], [3.85, 2.7, 25.37], [2.2, 2.64, 25.94]], "largest_force_eV_per_A": 0.169}, "notes_on_the_results": {"warnings": ["Alone, the slab of BN has states deep in its gap, as a face that isn't fully reconstructed does. Its bare levels, the dipole and the work may therefore be far from a real surface's, and so may the line-up where the crystals hardly bond.", "The joined cell has rearranged, moving an atom of B in BN by 1.7 Å and an atom of O in Al₄CO₄ by 1.8 Å, and another search could end elsewhere.", "Alone, the slab of BN has rearranged, moving an atom of B by 1.8 Å, much as in the joined cell. Its bare levels are that slab's, and the work is measured against it."]}, "run_times": ["structure search with the learned potential PET-MAD and D3 (216 atoms): 1,274 s on 16 vCPUs (AMD EPYC).", "r²SCAN+rVV10 potentials and edges of a bulk crystal in our DFT code, 2 runs (2 to 18 atoms): 5 to 7 s each on 16 vCPUs (AMD EPYC).", "HSE06 band edges of a bulk crystal in our DFT code, 2 runs (2 to 18 atoms): 6 to 10 s each on 16 vCPUs (AMD EPYC).", "r²SCAN+rVV10 relaxation of a slab in our DFT code, 5 runs (72 to 216 atoms): 46 to 1,031 s each on 16 vCPUs (Intel Xeon).", "r²SCAN+rVV10 single point of a slab in our DFT code, 5 runs (72 to 216 atoms): 37 to 328 s each on 16 vCPUs (Intel Xeon)."]}